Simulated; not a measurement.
{"formula": "Y6Pd13Ga4", "space_group": "Im-3m", "property": "Bader charges", "method": {"name": "r²SCAN, with Bader's analysis of the density", "program": "our DFT code", "known_error": "In our tests on over 100 crystals, our DFT code's and VASP's mean charges of an element differed by 0.01 e in the median, and by about 0.3 e at most, in perchlorates, where our DFT code's match a calculation with all the electrons."}, "notes": ["Sites are numbered by element in the order of the structure's list, and are given only where an element's atoms differ by 0.05 e or more.", "A Bader charge is not an oxidation state: in a salt it's usually smaller, and in an alloy it also counts how the atoms share the space.", "Our own script averages the atoms' charges, and gives any maximum of the density on a bond between two like atoms of a non-metal or metalloid to those atoms.", "Electrons between the atoms, as in an electride, count as an atom's unless the density has a maximum there."], "values": {"mean_charges_e": {"Y": 1.75, "Pd": -0.87, "Ga": 0.22}, "charges_of_unlike_sites_e": {"Pd1": -2.04, "Pd2": -0.78}, "mean_basin_volumes_Å3": {"Y": 15.3, "Pd": 20.7, "Ga": 16.1}}, "structure": {"cell": {"a": 9.476}, "sites": [["Y", "12e", 0.301, 0, 0], ["Pd", "2a", 0, 0, 0], ["Pd", "24h", 0, 0.3259, 0.3259], ["Ga", "8c", 0.25, 0.25, 0.25]], "relaxed_in": "r²SCAN", "starting_structure": "a guess, made by putting other elements into another crystal's structure, and relaxing or resizing it with learned potentials"}, "ground_state": {"method": "r²SCAN", "program": "our DFT code", "energy_above_hull_meV_per_atom": 12, "magnetic_order": "none"}, "run_times": {"this_property": ["Our DFT code, r²SCAN single point with Bader charges (23 atoms, 6×6×6 k-mesh): 73 s on 4 vCPUs (Intel Xeon)."]}}